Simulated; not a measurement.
{"property": "segregation of a dopant, solute or vacancy to a planar fault", "host": "Ru", "host_structure": "hcp", "fault": "coherent twin boundary on (1 0 -1 2)", "guest": "Y on a site of Ru", "series": ["Guests on sites of Ru at the coherent twin boundary on (1 0 -1 2) in hcp Ru"], "definition": "A segregation energy is that of the cell with the guest at a site, less that with it at the reference, 8.2 Å from the fault's middle. A negative one means that the fault binds the guest. The crystal is mirrored across the boundary.", "method": "r²SCAN, with plane waves and PAW, in a fixed periodic cell of 264 sites, in which the faults lie 17 Å apart and the guest 10.3 Å from its images. The learned potential PET-MAD, which knows no charge, relaxed 15 starts, with the guest or its neighbours pushed off each site. r²SCAN relaxed every atom, from each ideal site, keeping each start's symmetry. The plane waves faded out smoothly about a cutoff of 450 eV, with Gaussian smearing of 0.2 eV, and energies are taken to zero width. It was relaxed on 3×3×1 k-points, and its energy is on 6×6×2. The DFT code's search for lower electronic states ran on each final structure, on the coarser mesh, and included magnetic ones. PBEsol and RPBE repeated the main sites as single points on r²SCAN's structures, at 360 and 360 eV. The structures were scaled by 0.996 for PBEsol and 1.011 for RPBE, which brings the pure host to that functional's own volume. There is no spin–orbit coupling, and no vibration or temperature. Neighbours are listed out to 3.22 Å, or to 1.22 times the nearest one's distance if that is more.", "known_errors": "These segregation energies haven't been checked against measurements. Wider or longer cells, or denser k-meshes, moved the energies of ten substitutional solutes in nonmagnetic elemental metals by 0.005 eV (5%) on average, and at most by 0.02. Larger cells weren't tried in compounds. A search with three times the starts and no symmetry changed one of 13 cases drawn at random, none of them an interstitial, by over 0.01 eV. That was Ni in TiN, by 0.06, which can leave its site in several directions. A metal's expansion is an estimate, corrected by the finer mesh's stress and a guessed stiffness, and can differ by 0.05 Å from its relaxed structure's.", "doubts": ["Some of these results are doubtful; see the notes after them."], "segregation_energy_on_the_tighter_site_in_the_fault's_middle_plane_eV": {"r2SCAN": 0.405, "PBEsol": 0.374, "RPBE": 0.402}, "agreement": "The methods agree on the sign. They span 0.031, or 8% of their mean size.", "lowest_site_near_the_fault": {"height_ang": 0.0, "segregation_energy_eV": {"r2SCAN": -1.509, "PBEsol": -1.499, "RPBE": -1.414}}, "sites": [{"height_ang": 0.0, "segregation_energy_eV": {"r2SCAN": 0.405, "PBEsol": 0.374, "RPBE": 0.402}, "r2SCAN": {"without_the_guest": {"neighbours_ang": "4 Ru at 2.530, 1 Ru at 2.589, 4 Ru at 2.641, 2 Ru at 2.704", "bader_charge_e": -0.01}, "neighbours_ang": "4 Ru at 2.624, 4 Ru at 2.732, 1 Ru at 2.745, 2 Ru at 2.828", "move_off_the_site_ang": 0.01, "bader_charge_e": 1.38, "segregation_on_the_coarser_mesh_eV": 0.414}}, {"height_ang": 0.0, "segregation_energy_eV": {"r2SCAN": -1.509, "PBEsol": -1.499, "RPBE": -1.414}, "r2SCAN": {"without_the_guest": {"neighbours_ang": "1 Ru at 2.589, 4 Ru at 2.669, 2 Ru at 2.704, 4 Ru at 2.928, 2 Ru at 2.934", "bader_charge_e": 0.01}, "neighbours_ang": "1 Ru at 2.680, 2 Ru at 2.786, 4 Ru at 2.833, 4 Ru at 3.001, 2 Ru at 3.009", "move_off_the_site_ang": 0.02, "bader_charge_e": 1.54, "segregation_on_the_coarser_mesh_eV": -1.494}}, {"height_ang": -1.31, "segregation_energy_eV": {"r2SCAN": -0.598}, "r2SCAN": {"without_the_guest": {"neighbours_ang": "1 Ru at 2.619, 2 Ru at 2.641, 2 Ru at 2.647, 2 Ru at 2.669, 2 Ru at 2.704, 2 Ru at 2.715, 1 Ru at 2.802", "bader_charge_e": -0.01}, "neighbours_ang": "2 Ru at 2.697, 1 Ru at 2.770, 4 Ru at 2.795, 2 Ru at 2.807, 2 Ru at 2.862, 1 Ru at 3.003", "move_off_the_site_ang": 0.15, "bader_charge_e": 1.48, "segregation_on_the_coarser_mesh_eV": -0.599}}, {"height_ang": -7.66, "segregation_energy_eV": {"r2SCAN": 0.036}, "r2SCAN": {"without_the_guest": {"neighbours_ang": "3 Ru at 2.635, 2 Ru at 2.644, 1 Ru at 2.652, 4 Ru at 2.704, 2 Ru at 2.709", "bader_charge_e": 0.0}, "neighbours_ang": "3 Ru at 2.742, 3 Ru at 2.761, 4 Ru at 2.795, 2 Ru at 2.799", "move_off_the_site_ang": 0.01, "bader_charge_e": 1.47, "segregation_on_the_coarser_mesh_eV": 0.052}}, {"height_ang": -8.18, "role": "the reference", "stands_at_eV": 0.0, "r2SCAN": {"without_the_guest": {"neighbours_ang": "4 Ru at 2.637, 2 Ru at 2.654, 2 Ru at 2.697, 2 Ru at 2.704, 2 Ru at 2.709", "bader_charge_e": 0.0}, "neighbours_ang": "1 Ru at 2.745, 3 Ru at 2.753, 2 Ru at 2.758, 4 Ru at 2.795, 2 Ru at 2.799", "move_off_the_site_ang": 0.0, "bader_charge_e": 1.47}}], "relaxation_volume_at_the_reference_from_the_cell's_pressure_r2SCAN_ang3": 9.7, "clean_fault_r2SCAN": {"energy_mJ_per_m2": 981, "expansion_along_the_normal_ang": 0.09, "volume_for_each_site_ang3": 13.57}, "perfect_crystal_r2SCAN": {"space_group": "P6_3/mmc (194)", "unstrained_cell_to_which_the_indices_refer": {"a_ang": 2.704, "b_ang": 2.704, "c_ang": 4.263, "alpha": 90.0, "beta": 90.0, "gamma": 120.0}, "bulk_modulus_at_fixed_shape_and_sites_GPa": 338}, "structures_r2SCAN": {"about": "The atoms are those nearest the guest, in Å from it, with z along the fault's normal.", "cell_ang": [[8.113, -6.333, 0.0], [8.113, 6.333, 0.0], [0.0, 0.0, 34.85]], "at_a_height_of_0.0_ang": ["Y 0.000 0.000 0.000", "Ru -1.422 -0.912 -2.008", "Ru -1.422 -0.912 2.008", "Ru 1.422 -0.912 -2.008", "Ru 1.422 -0.912 2.008", "Ru -1.409 1.921 -1.338", "Ru -1.409 1.921 1.338", "Ru 1.409 1.921 -1.338", "Ru 1.409 1.921 1.338", "Ru 0.000 -2.745 0.000", "Ru 2.828 0.008 0.000", "Ru -2.828 0.008 0.000", "Ru 0.000 0.842 -3.418", "Ru 0.000 0.842 3.418", "Ru 2.666 -2.574 0.000", "Ru -2.666 -2.574 0.000", "Ru 0.000 3.724 0.000", "Ru 0.000 -2.876 -2.915", "Ru 0.000 -2.876 2.915", "Ru -2.704 0.871 -3.468", "Ru -2.704 0.871 3.468", "Ru 2.704 0.871 -3.468", "Ru 2.704 0.871 3.468", "Ru 0.000 3.443 -2.935", "Ru 0.000 3.443 2.935", "Ru 4.070 -0.895 -1.973", "Ru 4.070 -0.895 1.973", "Ru -4.070 -0.895 -1.973", "Ru -4.070 -0.895 1.973", "Ru -2.730 3.769 0.000"], "at_the_reference": ["Y 0.000 0.000 0.000", "Ru 0.000 2.689 0.552", "Ru 0.000 -0.294 -2.736", "Ru -1.404 0.900 2.192", "Ru 1.404 0.900 2.192", "Ru 1.401 -2.097 -1.116", "Ru -1.401 -2.097 -1.116", "Ru 1.395 -1.798 1.621", "Ru -1.395 -1.798 1.621", "Ru 2.796 0.004 -0.001", "Ru -2.796 0.004 -0.001", "Ru -1.399 1.783 -1.642", "Ru 1.399 1.783 -1.642", "Ru 0.000 -0.852 3.646", "Ru -2.686 2.578 0.526", "Ru 2.686 2.578 0.526", "Ru 0.000 -3.729 0.518", "Ru 2.690 -0.286 -2.620", "Ru -2.690 -0.286 -2.620", "Ru 0.000 2.870 3.164", "Ru 0.000 -2.867 -3.169", "Ru 2.709 -0.860 3.681", "Ru -2.709 -0.860 3.681", "Ru -1.349 4.328 -1.063", "Ru 1.349 4.328 -1.063", "Ru -4.059 0.864 2.122", "Ru 4.059 0.864 2.122", "Ru 2.709 -3.759 0.520", "Ru -2.709 -3.759 0.520", "Ru 4.065 -2.026 -1.082"]}, "notes_on_the_results": {"doubts": ["The two farthest sites differ by 0.036 eV, or 2% of the largest energy near the fault, so the reference is that uncertain."]}, "run_times": ["r²SCAN relaxation of the perfect crystal, in the DFT code (2 atoms): 19 s on 8 vCPUs (AMD EPYC).", "a search of a boundary's structures on the learned potential PET-MAD (44 atoms): 78 s on 16 vCPUs (AMD EPYC).", "r²SCAN relaxation of a fault, with single points of it and of the perfect crystal, in the DFT code (44 atoms): 1,285 s on 16 vCPUs (AMD EPYC).", "a search of a guest's sites and forms on the learned potential PET-MAD (264 atoms): 105 s on 16 vCPUs (AMD EPYC).", "r²SCAN runs of the wide cell without a guest, in the DFT code, 2 runs (264 atoms): 813 to 868 s each on 16 vCPUs (AMD EPYC, Intel Xeon).", "r²SCAN relaxation and single point of a guest at one site, in the DFT code, 5 runs (264 atoms): 174 to 223 s each on one H200.", "PBEsol search for the perfect crystal's volume, in the DFT code (2 atoms): 7 s on 8 vCPUs (AMD EPYC).", "PBEsol single points on r²SCAN's structures, in the DFT code, 3 runs (264 atoms): 2,205 to 4,151 s each on 32 vCPUs (AMD EPYC, Intel Xeon).", "RPBE search for the perfect crystal's volume, in the DFT code (2 atoms): 9 s on 8 vCPUs (AMD EPYC).", "RPBE single points on r²SCAN's structures, in the DFT code, 3 runs (264 atoms): 2,087 to 2,447 s each on 32 vCPUs (AMD EPYC, Intel Xeon)."]}